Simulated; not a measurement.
{"formula": "HfNb3O6", "space_group": "R-3", "property": "phonon spectrum", "method": {"name": "harmonic phonons by finite displacements in r²SCAN", "program": "The DFT code for the forces and phonopy 4.13 for the interpolation, with our own scripts for the force constants and sums", "known_error": "In our tests of r²SCAN on insulators without moments, the highest optical frequency at Γ, without any longitudinal shift, was typically 1.3% from the measured one (91 crystals) and the entropy at 298 K 1.2% (62), with nine in ten within about 6 and 4%, but one soft polar mode was 30% too low."}, "notes": ["The force constants are from frozen waves at 4 distinct wavevectors, on a superlattice that is at least 13 Å across.", "The LO–TO splitting is from Born charges and ε∞ found by perturbation theory with r²SCAN.", "The sums over the modes are given whether or not the crystal survives to each temperature, and leave out anharmonicity and thermal expansion.", "An instability between the calculated wavevectors could be missed, as could a weak one to a uniform strain.", "The Debye temperature is that of a Debye spectrum with the same mean frequency, and can lie far from the usual one, which rests on the sound waves.", "The dispersion's lines are in the reciprocal axes of the conventional cell, and run from Γ up to the wave that doubles the primitive cell. A point with * is interpolated, which is least sure for the lowest branches, and can make a real mode imaginary. At ζ = 0 the longitudinal modes have their shift for that direction.", "Wavevectors q are in the reciprocal axes of the conventional cell.", "The values leave out spin–orbit coupling.", "The remaining notes are on the crystal's structure and ground state.", "The gap in r²SCAN is typically 20 to 30% too narrow, by our tests."], "structure": {"cell": {"a": 8.152, "c": 14.552}, "sites": [["Hf", "6c", 0, 0, 0.2246], ["Nb", "18f", 0.0212, 0.2101, 0.4226], ["O", "18f", 0.0223, 0.2041, 0.6726], ["O", "18f", 0.0818, 0.5043, 0.8306]], "relaxed_in": "r²SCAN", "starting_structure": "a guess, made by putting other elements into another crystal's structure, and relaxing or resizing it with learned potentials"}, "values": {"has_imaginary_modes": false, "highest_frequency_cm-1": 801, "optical_frequencies_at_gamma_cm-1": [121, 123, 123, 133, 165, 165, 177, 177, 177, 229, 230, 230, 231, 240, 240, 259, 259, 268, 268, 280, 286, 296, 296, 306, 306, 308, 336, 367, 378, 378, 388, 388, 401, 411, 411, 423, 426, 433, 433, 453, 455, 455, 455, 455, 460, 516, 516, 530, 541, 541, 546, 655, 655, 657, 657, 768, 789], "frequencies_at_zone_boundary_cm-1": {"q = (1/2, 0, 1/2)": [53, 66, 103, 110, 124, 143, 148, 152, 160, 174, 177, 182, 222, 225, 226, 229, 240, 245, 254, 258, 264, 265, 284, 288, 292, 296, 300, 307, 317, 328, 367, 375, 382, 386, 390, 394, 415, 415, 429, 432, 438, 446, 449, 450, 453, 460, 471, 472, 515, 526, 531, 537, 540, 560, 649, 656, 658, 768, 778, 780], "q = (0, 1/2, 1)": [91, 100, 102, 109, 123, 131, 152, 158, 168, 175, 176, 185, 220, 225, 225, 233, 236, 246, 253, 255, 259, 266, 277, 282, 288, 294, 298, 310, 317, 325, 357, 366, 382, 385, 386, 394, 418, 425, 426, 430, 440, 446, 449, 453, 457, 469, 469, 492, 512, 521, 529, 544, 544, 560, 647, 661, 663, 747, 779, 788], "q = (0, 0, 3/2)": [92, 99, 99, 128, 129, 129, 151, 152, 152, 187, 187, 202, 221, 221, 236, 236, 239, 246, 251, 251, 256, 256, 265, 271, 292, 292, 302, 311, 311, 324, 359, 359, 364, 381, 381, 402, 423, 423, 437, 437, 442, 442, 450, 450, 471, 474, 474, 482, 516, 516, 532, 532, 532, 661, 661, 664, 664, 668, 768, 801]}, "dispersion_cm-1": {"(ζ, 0, 0)": {"ζ = 0": [0, 0, 0, 121, 123, 123, 133, 165, 174, 177, 177, 177, 229, 230, 230, 231, 240, 244, 259, 259, 268, 268, 280, 286, 296, 296, 306, 308, 310, 336, 367, 378, 388, 388, 395, 401, 411, 423, 425, 426, 433, 433, 453, 455, 455, 455, 460, 460, 516, 530, 539, 541, 541, 546, 655, 655, 657, 768, 777, 789], "ζ = 3/4*": [75, 90, 99, 115, 124, 128, 146, 158, 171, 174, 180, 186, 220, 223, 233, 234, 242, 243, 248, 255, 259, 265, 278, 281, 290, 292, 302, 311, 314, 327, 362, 366, 368, 384, 390, 396, 417, 422, 433, 436, 438, 442, 450, 453, 459, 467, 471, 483, 513, 521, 530, 533, 541, 596, 657, 658, 662, 723, 774, 796], "ζ = 3/2": [91, 100, 102, 109, 123, 131, 152, 158, 168, 175, 176, 185, 220, 225, 225, 233, 236, 246, 253, 255, 259, 266, 277, 282, 288, 294, 298, 310, 317, 325, 357, 366, 382, 385, 386, 394, 418, 425, 426, 430, 440, 446, 449, 453, 457, 469, 469, 492, 512, 521, 529, 544, 544, 560, 647, 661, 663, 747, 779, 788]}, "(ζ, ζ, 0)": {"ζ = 0": [0, 0, 0, 121, 123, 123, 133, 165, 174, 177, 177, 177, 229, 230, 230, 231, 240, 244, 259, 259, 268, 268, 280, 286, 296, 296, 306, 308, 310, 336, 367, 378, 388, 388, 395, 401, 411, 423, 425, 426, 433, 433, 453, 455, 455, 455, 460, 460, 516, 530, 539, 541, 541, 546, 655, 655, 657, 768, 777, 789], "ζ = 1/3*": [73, 96, 107, 112, 115, 136, 150, 155, 163, 170, 177, 185, 221, 223, 228, 234, 239, 245, 249, 253, 260, 271, 283, 284, 288, 292, 300, 312, 315, 327, 364, 369, 377, 386, 388, 397, 415, 421, 428, 430, 437, 445, 448, 452, 458, 466, 471, 482, 509, 526, 530, 537, 547, 554, 647, 658, 662, 758, 778, 786], "ζ = 1/2": [91, 100, 102, 109, 123, 131, 152, 158, 168, 175, 176, 185, 220, 225, 225, 233, 236, 246, 253, 255, 259, 266, 277, 282, 288, 294, 298, 310, 317, 325, 357, 366, 382, 385, 386, 394, 418, 425, 426, 430, 440, 446, 449, 453, 457, 469, 469, 492, 512, 521, 529, 544, 544, 560, 647, 661, 663, 747, 779, 788]}, "(0, 0, ζ)": {"ζ = 0": [0, 0, 0, 121, 123, 123, 133, 165, 165, 177, 177, 180, 230, 230, 231, 231, 240, 240, 259, 259, 268, 268, 284, 286, 296, 296, 306, 306, 311, 336, 367, 378, 378, 388, 388, 401, 411, 411, 423, 433, 433, 453, 455, 455, 455, 455, 458, 475, 516, 516, 530, 541, 541, 655, 655, 657, 657, 661, 773, 789], "ζ = 3/4*": [63, 63, 80, 119, 122, 122, 134, 165, 165, 181, 181, 182, 222, 222, 234, 239, 244, 244, 251, 251, 265, 265, 278, 281, 294, 294, 307, 309, 309, 332, 365, 366, 366, 386, 386, 402, 417, 417, 432, 434, 434, 446, 452, 452, 462, 465, 465, 477, 514, 514, 530, 540, 540, 656, 656, 662, 662, 664, 771, 799], "ζ = 3/2": [92, 99, 99, 128, 129, 129, 151, 152, 152, 187, 187, 202, 221, 221, 236, 236, 239, 246, 251, 251, 256, 256, 265, 271, 292, 292, 302, 311, 311, 324, 359, 359, 364, 381, 381, 402, 423, 423, 437, 437, 442, 442, 450, 450, 471, 474, 474, 482, 516, 516, 532, 532, 532, 661, 661, 664, 664, 668, 768, 801]}}, "density_of_states": {"bin_width_cm-1": 50, "percent_of_modes": [0, 3, 8, 9, 11, 13, 6, 10, 12, 8, 8, 1, 1, 4, 1, 4, 0]}, "mean_frequency_cm-1": 360, "mean_frequency_by_element_cm-1": {"Hf": 163, "Nb": 251, "O": 446}, "debye_temperature_of_the_mean_frequency_K": 690, "widest_gap_cm-1": 21, "branch_groups": [{"branches": 12, "range_cm-1": [0, 202], "kinetic_energy_percent": {"Nb": 44, "Hf": 42, "O": 14}}, {"branches": 17, "range_cm-1": [218, 318], "kinetic_energy_percent": {"Nb": 58, "O": 38}}, {"branches": 1, "range_cm-1": [324, 336], "kinetic_energy_percent": {"Nb": 78, "O": 21}}, {"branches": 6, "range_cm-1": [357, 402], "kinetic_energy_percent": {"O": 88, "Nb": 11}}, {"branches": 12, "range_cm-1": [411, 492], "kinetic_energy_percent": {"O": 91}}, {"branches": 12, "range_cm-1": [508, 801], "kinetic_energy_percent": {"O": 96}}], "zero_point_energy_meV_per_atom": 66.9, "vibrational_free_energy_meV_per_atom": {"50 K": 67, "100 K": 66, "200 K": 58, "298 K": 43, "600 K": -39, "1000 K": -203}, "vibrational_entropy_J_per_K_mol_atoms": {"50 K": 0.8, "100 K": 3.7, "200 K": 11.2, "298 K": 18.0, "600 K": 33.1, "1000 K": 45.2}, "isochoric_heat_capacity_J_per_K_mol_atoms": {"50 K": 2.0, "100 K": 6.9, "200 K": 15.0, "298 K": 19.1, "600 K": 23.2, "1000 K": 24.3}, "isochoric_specific_heat_at_298_K_J_per_g_K": 0.346, "mean_on_site_force_constant_N_per_m": {"Hf": 374, "Nb": 404, "O": 211}, "rms_displacement_along_one_axis_at_298_K_Å": {"Hf": 0.056, "Nb": 0.054, "O": 0.074}, "rms_displacement_along_one_axis_at_0_K_Å": {"Hf": 0.027, "Nb": 0.03, "O": 0.053}, "rms_displacement_by_axis_at_298_K_Å": {"Hf": {"c": 0.056, "perpendicular to c": 0.056}, "Nb": {"c": 0.052, "perpendicular to c": 0.055}, "O": {"c": 0.074, "perpendicular to c": 0.074}}}, "ground_state": {"method": "r²SCAN", "program": "dft", "energy_above_hull_meV_per_atom": 0, "magnetic_order": "none"}, "notes_on_the_results": {"notes": ["The optical frequencies at Γ are without the shift of the longitudinal modes, which takes none above the highest.", "The zone's boundary is listed only where a wave doubles the cell. The softest mode there has 51% of its kinetic energy on Nb, 34% on Hf and 14% on O, and moves the atoms mostly perpendicular to c."]}, "run_times": {"this_property": ["r²SCAN single point (20 atoms, 128 k-points): 26 s on 4 vCPUs (AMD EPYC).", "r²SCAN single point, 90 runs: from 23 s (20 atoms, 128 k-points) to 89 s (40 atoms, 64 k-points) on 16 vCPUs (AMD EPYC), summing to 80 min.", "r²SCAN DFPT permittivity and Born charges with their ground state (20 atoms, 80 k-points, further k-points of its own for the field's response): 38 s on 16 vCPUs (AMD EPYC).", "phonopy, phonon spectrum and thermal properties from given force constants (20 atoms): 13 s on 4 vCPUs (Intel Xeon).", "phonopy, phonon density of states from given force constants (20 atoms): 5 s on 4 vCPUs (Intel Xeon).", "phonopy, phonon dispersion from given force constants (20 atoms): 3 s on 4 vCPUs (Intel Xeon).", "Together these used 22 vCPU-hours."]}}